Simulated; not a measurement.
{"material": "I4₁md NbAs(001) on P2₁3 RuSi(100)", "family": "metals on semiconductors and insulators", "design": {"substrate": "RuSi", "film": "NbAs", "fit": 1}, "method": "One abrupt interface between two stoichiometric slabs in vacuum, at 0 K, with the film strained to the substrate. The bulk runs that line the slabs up are on that build too, but HSE06's edges are from an earlier one, and keep the places that they have there against the middle of r²SCAN+rVV10's gap. Indices are on the axes of each space group's standard setting. Each crystal was relaxed beforehand in r²SCAN+rVV10 in VASP. The learned potential PET-MAD ranked its faces and endings, and with D3 chose the arrangement, and but for magnetic metals and some other magnets set the film's thinning and inner displacements and each slab's far face, which DFT holds as they are. On earlier builds of our DFT code (PAW, 480 eV, dipole correction), r²SCAN+rVV10 first relaxed up to 6 Å on each side of the interface, and the same atoms of each slab alone, for up to three pairs of endings. The reported pair is the one that then had the highest work of separation less the cost of its two cuts, which is the potential's less what the bare slabs gain in DFT. The (001) of NbAs is cut with its metal outermost. Wherever its bare slab's outer plane isn't yet wholly of As, the method starts that slab again with its outer bilayer slid and turned over, so that each Nb lies over an atom of As in the next bilayer, and each As over one of Nb. The film is then joined to the substrate again. PET-MAD, with D3, tries 48 placings of the two relaxed slabs as rigid bodies, and r²SCAN+rVV10 relaxes the best. That cell ends 0.60 J/m² above the first, so the first is reported. In the reported joined cell, NbAs's outer plane is still wholly of Nb. The other bare slab is the search's own, and may not be its lowest. Band edges are those of the unstrained bulk crystals in HSE06, plus any spin–orbit shift, lined up by the atoms' potentials in each slab's middle, and followed to the interface along any field there. The spin–orbit shifts of RuSi are HSE06's own, on that build. They're how far the whole zone's edges move, against the mean potential, when the coupling is turned on.", "check_against_measurements": {"summary": "The barriers were compared with published measurements on 249 pairs, whatever face was measured and with a pair's two barriers related by its measured gap, and were 0.45 eV off for electrons and 0.53 for holes (root mean square), with the largest misses on wide gaps. Their differences between two substrates under one metal beat predicting none, though for electrons only narrowly without the gaps of over 5 eV, but those between two metals on one substrate didn't: they were 0.44 eV off against 0.38, though 70% of those measured at 0.2 eV or more had the right sign. The works were compared with those of 62 pairs, mostly from liquid drops on ceramics or glass and then raised by 28% (the median by which the solid metals' calculated surface energies exceed their liquids' measured surface tensions), and were 0.76 J/m² too high on average, most of all on nitrides, SiC and diamond, and their differences were worse than predicting none (1.04 against 0.54 J/m²). The dipole is unchecked. Where two metals' barriers were calculated to differ by 0.65 eV or more, the measured difference was typically a third of that, so a ranking of metals is the calculation's, and may not hold in real contacts. The 25 electron barriers that were calculated at 0.6 eV or less, with 1.5 eV or more for holes, were 0.5 eV too low on average. About a fifth of the library was added after this comparison: most of its magnets, ordered alloys and semimetals, every crystal of over 24 atoms, and those with Pr, Nd or a noble gas. Eleven electron barriers with those metals, seven of them Cr's, were then 0.77 eV off, or 0.43 without Cr on BN, which was 2.2 eV too low. Three more were stopped unfinished.", "properties": {"electron barrier": {"bar": "missed, with an error in a change of substrate of 0.63 eV, against a bar of 0.40 and 1.31 for predicting no change", "least_change_taken_as_resolved": "0.65 eV"}, "hole barrier": {"bar": "missed, with an error in a change of substrate of 0.80 eV, against a bar of 0.40 and 1.71 for predicting no change", "least_change_taken_as_resolved": "0.8 eV"}}, "failed": {"a barrier's change between two metals on one substrate": "an error of 0.44 eV, against a bar of 0.40 and 0.38 for predicting no change", "work of separation": "an error in a change of 1.04 J/m², against a bar of 0.45 and 0.54 for predicting no change"}}, "known_limit": "Against measurements of liquid metals on crystals with a gap, this method's works of separation did worse than predicting no change. They are those of ideal, clean faces, and can be many times the measured ones, above all on diamond, SiC and nitrides.", "warnings": ["Nothing tests how far the two crystals would react in time, or whether this interface could be grown. Other faces, endings or oxygen contents can give very different values."], "caution": "Some of these results are doubtful; see the notes after them.", "substrate": {"formula": "RuSi", "space_group": "P2_13", "lattice_lengths_A": [4.701, 4.701, 4.701], "face": "(100)", "cells_in_the_ending": 1, "outer_planes_before_relaxing": "RuSi, RuSi at 1.1 Å, RuSi at 2.4 Å", "on_the_relaxed_bare_face": "each element's outermost atom lies at a depth of 0.0 Å for Ru and 0.0 Å for Si", "hse06_gap_eV": 0.64, "r2scan_rvv10_gap_without_spin_orbit_coupling_eV": 0.3, "spin_orbit_coupling_included": true, "bare_ionisation_energy_eV": 4.93, "bare_electron_affinity_eV": 4.29}, "film": {"formula": "NbAs", "space_group": "I4_1md", "lattice_lengths_A": [3.454, 3.454, 11.718], "face": "(001)", "cells_in_the_ending": 1, "outer_planes_before_relaxing": "Nb, As at 1.0 Å, Nb at 2.9 Å", "on_the_relaxed_bare_face": "each element's outermost atom lies at a depth of 0.0 Å for As and 1.1 Å for Nb", "note": "The lattice lengths are the unstrained crystal's, and the bare levels the strained film's.", "bare_work_function_eV": 4.44}, "fit": "2 cells of NbAs(001) on 1 of RuSi(100), with [110] along [010], in 22.1 Å² and 56 atoms; the film is strained by −3.7% and −3.7% in the plane and +4.2% along its normal", "values": {"electron_barrier_eV": 0.41, "hole_barrier_eV": 0.23, "work_of_separation_J_per_m2": 3.0, "shortest_distance_across_A": 2.54, "interface_dipole_eV": -0.26}, "standard_errors": {}, "definitions": {"electron_barrier_eV": "The substrate's conduction edge less the Fermi level.", "hole_barrier_eV": "The Fermi level less the substrate's valence edge.", "work_of_separation_J_per_m2": "The energy to part the interface into two relaxed slabs, with the film still strained.", "shortest_distance_across_A": "The shortest distance between an atom of the substrate and one of the film.", "interface_dipole_eV": "How far joining raises the film's levels against the substrate's, from where a common vacuum level puts them."}, "search": ["the learned potential PET-MAD, with D3's dispersion, relaxed 32 placings, and has a work of separation of 5.27 J/m² for this one, against its own bare slabs", "RuSi ends, before relaxing and in one cell of its face, in RuSi, RuSi at 1.1 Å, RuSi at 2.4 Å", "NbAs ends, before relaxing and in one cell of its face, in Nb, As at 1.0 Å, Nb at 2.9 Å"], "other_endings": [], "bonding": "shortest distance across 2.54 Å (Nb–Si, the film's atom first); contacts within 1.17 times their covalent radii and 0.7 Å of both atoms' shortest: Nb–Si 13.6 per nm² at 2.54–2.82 Å, Nb–Ru 22.6 per nm² at 2.64–3.35 Å, As–Ru 4.5 per nm² at 2.88 Å", "structure": {"cell_A": [[4.701, 0.0, 0.0], [0.0, 4.701, 0.0], [0.0, 0.0, 48.0]], "symbols": "Ru Si Si Ru Ru Si Si Ru Ru Si Si Ru Ru Si Si Ru Ru Si Si Ru Ru Si Si Ru Ru Si Si Ru Ru Si Si Ru Ru Si Si Ru Ru Si Si Ru As Nb As Nb As Nb As Nb As Nb As Nb As Nb As Nb", "substrate_atoms": 40, "positions_from_the_learned_potential_A": [[0.49, 2.01, 7.11], [2.88, 2.8, 7.14], [0.42, 4.34, 7.84], [2.85, 0.48, 7.99], [1.84, 2.91, 9.33], [4.28, 1.94, 9.33], [1.95, 0.43, 10.21], [4.15, 4.15, 10.35], [0.55, 1.79, 11.57], [2.77, 2.77, 11.72], [0.41, 4.29, 12.54], [2.92, 0.56, 12.69], [1.79, 2.92, 13.91], [4.29, 1.94, 14.06], [1.94, 0.41, 14.89], [4.14, 4.14, 15.04], [0.56, 1.79, 16.26], [2.76, 2.76, 16.41], [0.41, 4.29, 17.24], [2.92, 0.56, 17.39], [1.79, 2.92, 18.61], [4.29, 1.94, 18.76], [1.94, 0.41, 19.59], [4.14, 4.14, 19.74], [0.56, 1.79, 20.96], [2.76, 2.76, 21.12], [0.41, 4.29, 21.94], [2.92, 0.56, 22.09], [1.79, 2.92, 23.31], [4.29, 1.94, 23.47], [1.92, 0.42, 24.28], [4.15, 4.14, 24.42], [0.54, 1.8, 25.67], [2.74, 2.79, 25.78], [0.38, 4.25, 26.65], [2.86, 0.57, 26.66], [1.84, 2.83, 28.04], [4.28, 1.9, 28.16], [1.74, 0.55, 28.74], [4.14, 4.22, 28.97], [2.35, 0.48, 40.89], [2.35, 2.84, 39.86], [3.53, 1.66, 37.86], [1.18, 1.66, 36.81], [2.35, 2.84, 34.83], [2.36, 0.48, 33.79], [3.6, 4.04, 31.81], [1.26, 3.93, 30.87], [4.7, 2.84, 40.89], [4.7, 0.49, 39.86], [1.17, 4.01, 37.86], [3.53, 4.02, 36.81], [0.01, 0.49, 34.84], [4.7, 2.84, 33.79], [1.09, 1.59, 31.84], [3.39, 1.7, 30.74]], "relaxed_positions_A": [[0.49, 2.01, 7.11], [2.88, 2.8, 7.14], [0.42, 4.34, 7.84], [2.85, 0.48, 7.99], [1.84, 2.91, 9.33], [4.28, 1.94, 9.33], [1.95, 0.43, 10.21], [4.15, 4.15, 10.35], [0.55, 1.79, 11.57], [2.77, 2.77, 11.72], [0.41, 4.29, 12.54], [2.92, 0.56, 12.69], [1.79, 2.92, 13.91], [4.29, 1.94, 14.06], [1.94, 0.41, 14.89], [4.14, 4.14, 15.04], [0.56, 1.79, 16.26], [2.76, 2.76, 16.41], [0.41, 4.29, 17.24], [2.92, 0.56, 17.39], [1.79, 2.92, 18.61], [4.29, 1.94, 18.76], [1.94, 0.41, 19.59], [4.14, 4.14, 19.74], [0.56, 1.79, 20.96], [2.76, 2.76, 21.12], [0.41, 4.29, 21.94], [2.92, 0.56, 22.09], [1.79, 2.92, 23.31], [4.29, 1.94, 23.47], [1.93, 0.42, 24.29], [4.14, 4.13, 24.42], [0.55, 1.79, 25.66], [2.75, 2.8, 25.81], [0.4, 4.26, 26.65], [2.89, 0.57, 26.69], [1.8, 2.84, 28.04], [4.27, 1.87, 28.2], [1.75, 0.54, 28.78], [4.12, 4.19, 29.03], [2.34, 0.51, 41.0], [2.34, 2.86, 39.97], [3.52, 1.69, 37.98], [1.16, 1.69, 36.93], [2.34, 2.86, 34.93], [2.34, 0.51, 33.87], [3.59, 4.08, 31.86], [1.24, 3.97, 30.93], [4.69, 2.86, 41.0], [4.69, 0.51, 39.97], [1.16, 4.04, 37.98], [3.52, 4.04, 36.93], [-0.01, 0.52, 34.93], [4.69, 2.87, 33.87], [1.1, 1.63, 31.89], [3.39, 1.72, 30.76]], "largest_force_eV_per_A": 0.071}, "notes_on_the_results": {"warnings": ["Alone, the slab of RuSi has states deep in its gap, as a face that isn't fully reconstructed does. Its bare levels, the dipole and the work may therefore be far from a real surface's, and so may the line-up where the crystals hardly bond.", "Alone, the slab of NbAs has rearranged, moving an atom of Nb by 2.1 Å. Its bare levels are that slab's, and the work is measured against it.", "The new slab is one more start, and not a search of the face's reconstructions, and the second joined cell is one more placing. A lower joined cell would have a higher work, and could have another line-up and dipole. The comparison with measurements had each search's own bare slabs and joined cell, so it doesn't test a work that is found this way.", "The comparison with measurements had no search of the whole zone, and took every spin–orbit shift from r²SCAN, so it doesn't test how the edges of RuSi are found here."]}, "run_times": ["structure search with the learned potential PET-MAD and D3 (56 atoms): 116 s on 16 vCPUs (AMD EPYC).", "r²SCAN+rVV10 potentials and edges of a bulk crystal in our DFT code (8 atoms): 6 s on 16 vCPUs (AMD EPYC).", "HSE06 band edges of a bulk crystal in our DFT code (8 atoms): 9 s on 16 vCPUs (AMD EPYC).", "r²SCAN+rVV10 relaxation of a slab in our DFT code, 3 runs (16 to 56 atoms): 31 to 96 s each on 16 vCPUs (AMD EPYC, Intel Xeon).", "r²SCAN+rVV10 single point of a slab in our DFT code, 3 runs (16 to 56 atoms): 17 to 127 s each on 16 vCPUs (AMD EPYC).", "r²SCAN+rVV10 single point of a slab in our DFT code, 2 runs (56 atoms): 177 to 238 s each on 16 vCPUs (Intel Xeon).", "r²SCAN+rVV10 single point of a slab in our DFT code, 3 runs (16 to 40 atoms): 17 to 65 s each on 8 vCPUs (AMD EPYC).", "potentials and band edges of a bulk crystal in our DFT code, in r²SCAN+rVV10 (8 atoms): 3 s on 16 vCPUs (AMD EPYC).", "r²SCAN+rVV10 relaxation of a slab in our DFT code (16 atoms): 38 s on 8 vCPUs (AMD EPYC).", "search of a film's placings with the learned potential PET-MAD and D3 (56 atoms): 51 s on 16 vCPUs (Intel Xeon).", "r²SCAN+rVV10 relaxation of a slab in our DFT code (56 atoms): 226 s on 16 vCPUs (Intel Xeon).", "HSE06 band edges of RuSi, at listed points and over the zone, in our DFT code (8 atoms): 16 s on 16 vCPUs (Intel Xeon).", "HSE06 band edges of RuSi over the zone, without and with spin–orbit coupling, each started from r²SCAN, in our DFT code (8 atoms): 74 s on 16 vCPUs (Intel Xeon)."]}